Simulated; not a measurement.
{"reaction": "Mo(OH)2Cl3 + H2O → Mo(OH)3Cl2 + HCl", "what": "Protolysis in the gas: the OH of H2O takes the place of Cl on Mo, and that leaves with its H.", "about": "One reaction of two uncharged molecules in the gas. The first is a precursor for atomic layer or chemical vapour deposition, a fragment of one or the product of its earlier exchanges, and the other a co-reactant, etchant, by-product or radical that it may meet. Such reactions run where doses overlap, and are only analogues of those on a surface. The reaction was listed by rule, so the same pair may react faster in another way, and its molecules may never have been made. Each is taken as a monomer, though some, such as BH3 and many of Al's, dimerise. Formulas show which atoms are joined, and no multiple bonds.", "method": {"program": "PySCF 2.15.1, in Gaussian basis sets with density fitting. Elements beyond Kr have scalar-relativistic core potentials, and lighter ones no relativity.", "search": "The learned potential OrbMol-v2 searched each molecule's shapes, conformers and spins. It sought the path from random guesses with the bonds half made, and by drawing the free molecules together, and followed each saddle down on both sides. Isomers of one complex are taken to interconvert freely.", "structures": "The lowest few forms of each molecule and the lowest path's saddles were relaxed in ωB97X-D3(BJ), in def2-TZVP with def2-SVP on C and H. So were that path's intermediates, and the reactants' complex and the deepest one where the potential binds them by over 34 kJ/mol, in one whole spin. That functional also gave the harmonic vibrations (by finite differences), the dipoles, the Mayer bond orders and the Hirshfeld charges, whose free atoms are spherical, spin-restricted Hartree–Fock ones.", "energies": "Single points on those structures in def2-TZVPD, with no counterpoise correction. ωB97M-V is the main method, and each molecule has the spin that is lowest in it. Open shells are unrestricted, and so is a singlet saddle, pair's complex or molecule with a partly filled d shell, where ωB97X-D3(BJ) finds that lower. Those states were tested for stability only in that functional, from which the others start. The d⁰ molecules of Cr, Ru and Os were tested too, unless a doubt says otherwise, but are taken as open shells only where all four functionals prefer that by 8 kJ/mol or more, since exact exchange favours it. Other singlet molecules are restricted and untested. r²SCAN has no exact exchange, and usually puts barriers too low. Spin–orbit coupling is left out, but for the levels of free O, OH and halogen atoms, which are from separate first-order PBE0 runs in our DFT code.", "CCSD(T)": "On restricted Hartree–Fock orbitals with a frozen core, in def2-TZVPP, plus MP2's change on going to def2-QZVPP. It isn't extrapolated to a complete basis. Transition metals' outer s and p shells, and the d shells of Ga to Br and In to I, are correlated in these valence bases with no counterpoise correction, which overbinds their saddles and complexes (by up to 26 kJ/mol, or 39%, in a few tests in MP2).", "thermal_terms": "Ideal gases at 1 bar, of rigid rotors with unscaled harmonic vibrations, each in one conformer. The entropy of modes under about 100 cm⁻¹ is damped by Grimme's formula. All the methods share these terms.", "rates": "Transition-state theory from the free reactants over each saddle, with Eckart's tunnelling. That is in series with their meeting, as hard spheres 5 Å across, and with the products' parting, by detailed balance with such a meeting (or for a single product, with its falling apart at kT/h). They're forward rates, in the limit of high pressure, with any complex in a steady state. An error of 10 kJ/mol changes one eightfold at 300 °C. The shared entropies' error can be tenfold too, and isn't in the spread."}, "known_errors": ["Against measurements on small molecules, ωB97M-V missed three of our five marks. Its reaction enthalpies are off by 7 kJ/mol on average (8%) in 27 cases with no transition metal, which passed, and by 20 (24%) in 14 with one, which missed. Its 16 rates of abstraction are off threefold on average, which passed. Its 12 other rates are off twentyfold, and their changes between like cases by 106%, which missed. The worst are its only two of transition metals: Ti(NMe2)4 with NH3 is ten million times too slow, for no known reason, and Fe(CO)4 with H2, which changes spin, 20,000 times too fast. Its 20 activation energies are off by 7 kJ/mol (42%), which missed. In that order CCSD(T), which lacks that Ti case, is off by 6%, 16%, elevenfold, eightfold and 21%. Four more cases have no calculated rate. Nearly all the rates are of silanes and germanes, and none is of Mo, W, Ru, Rh or Ir, nor of an exchange between centres, a silylation, an addition to an oxo or a transfer of O.", "In 47 random cases with a rate, most of them small, a separate search from other random starts gave one over ten times higher in 1 (2%), by 300,000 times, and over ten times lower in 2.", "DFT refines only the potential's lowest saddle for a stage, unless that fails. "], "molecules": {"Mo(OH)2Cl3": {"spin": "doublet", "reacting_bonds": ["Mo–Cl 2.38 Å, order 0.91"], "charges_e": ["Mo +0.81"], "dipole_D": 2.37, "symmetry_number": 1}, "H2O": {"spin": "singlet", "reacting_bonds": ["H–O 0.96 Å, order 1.00"], "dipole_D": 2.05, "symmetry_number": 2}, "Mo(OH)3Cl2": {"spin": "doublet", "reacting_bonds": ["Mo–O 1.85 Å, order 1.11"], "charges_e": ["Mo +0.87"], "dipole_D": 2.22, "symmetry_number": 1}, "HCl": {"spin": "singlet", "reacting_bonds": ["H–Cl 1.28 Å, order 0.99"], "dipole_D": 1.26, "symmetry_number": 1}}, "reaction_enthalpy_at_298_K_kJ_mol": {"ωB97M-V": 3.3, "PW6B95-D3(BJ)": 10.9, "PBE0-D3(BJ)": 10.8, "r²SCAN-D4": 6.2, "CCSD(T)": 7.6, "range": "7.6 kJ/mol, of values near zero", "signs": "agree"}, "of_which_zero_point_kJ_mol": -5.2, "reaction_entropy_at_298_K_J_mol_K": -8.2, "ωB97M-V_reaction_free_energy_at_1_bar_kJ_mol": {"100 °C": 6.2, "200 °C": 6.7, "300 °C": 7.2, "400 °C": 7.5}, "paths": [{"whole_spin": "doublet", "tries": 312, "path": "The lowest found. A lower one may exist.", "stages": [{"saddle_between": "the reactants' complex and the products' complex, by descents in DFT", "imaginary_mode_cm-1": "420i", "enthalpy_over_the_free_reactants_at_298_K_kJ_mol": {"ωB97M-V": 7.7, "PW6B95-D3(BJ)": 12.5, "PBE0-D3(BJ)": 5.5, "r²SCAN-D4": -4.4, "CCSD(T)": 10.3, "range": "16.9 kJ/mol, 209% of their mean size", "signs": "differ"}, "of_which_zero_point_kJ_mol": -0.5, "entropy_at_298_K_J_mol_K": -161.1, "parting": ["Mo–Cl 2.84 Å, order 0.40", "H–O 1.42 Å, order 0.23"], "forming": ["Mo–O 1.98 Å, order 0.80", "H–Cl 1.41 Å, order 0.69"], "charge_on_the_first_reactants_atoms_e": 0.02, "spin_on_them": 0.99, "structure_Å": "Mo 0.00 0.00 0.00; Cl 0.40 2.10 -0.87; Cl 0.95 0.96 2.50; Cl -0.96 -1.90 0.93; O -0.73 -0.48 -1.62; H -0.66 0.23 -2.29; O 1.70 -0.61 -0.02; H 2.34 -0.57 0.71; O -1.37 0.94 1.07; H -1.99 0.31 1.47; H -0.36 1.18 2.04"}], "lowest_complexes_found": [{"what": "the reactants' complex", "enthalpy_over_the_free_reactants_at_298_K_kJ_mol": {"ωB97M-V": -61.8, "PW6B95-D3(BJ)": -57.2, "PBE0-D3(BJ)": -56.5, "r²SCAN-D4": -62.7, "range": "6.2 kJ/mol, 10% of their mean size", "signs": "agree"}, "entropy_at_298_K_J_mol_K": -144.5, "parting": ["Mo–Cl 2.46 Å, order 0.83", "H–O 0.97 Å, order 0.94"], "forming": ["Mo–O 2.29 Å, order 0.35", "H–Cl 2.66 Å, order 0.04"], "charge_on_the_first_reactants_atoms_e": -0.19, "spin_on_them": 0.99}]}], "rates": {"°C": [100, 200, 300, 400], "log10_rate_constant_cm3_per_molecule_and_s": {"ωB97M-V": [-15.8, -15.5, -15.2, -14.9], "PW6B95-D3(BJ)": [-16.5, -16.0, -15.6, -15.3], "PBE0-D3(BJ)": [-15.6, -15.3, -15.0, -14.8], "r²SCAN-D4": [-14.2, -14.2, -14.1, -14.0], "CCSD(T)": [-16.2, -15.8, -15.4, -15.2], "range": [2.3, 1.8, 1.5, 1.3]}, "ωB97M-V_log10_chance_per_collision": [-6.6, -6.2, -6.0, -5.8], "ωB97M-V_limited_at_300_°C_by": "a saddle", "ωB97M-V_tunnelling_factor_at_the_highest_saddle": [1.1, 1.1, 1.1, 1.0]}, "run_times": ["search over shapes, conformers and spins, with the learned potential OrbMol-v2, 4 runs (2 to 9 atoms): 10 to 56 s each on 4 vCPUs (AMD EPYC, Intel Xeon).", "ωB97X-D3(BJ) relaxations and vibrations, and single points in four functionals, in PySCF (8 atoms): 2,165 s on 16 vCPUs (AMD EPYC).", "ωB97X-D3(BJ) relaxations and vibrations, and single points in four functionals, in PySCF, 2 runs (2 to 3 atoms): 8 to 18 s each on 4 vCPUs (AMD EPYC).", "ωB97X-D3(BJ) relaxations and vibrations, and single points in four functionals, in PySCF (9 atoms): 2,677 s on 8 vCPUs (AMD EPYC).", "search for a reaction's path, with the learned potential OrbMol-v2, 2 runs (11 atoms): 314 to 479 s each on 16 vCPUs (AMD EPYC).", "ωB97X-D3(BJ) saddle search and vibrations, and single points in four functionals, in PySCF (11 atoms): 4,350 s on 8 vCPUs (AMD EPYC).", "ωB97X-D3(BJ) relaxation of a complex, its vibrations, and single points in four functionals, in PySCF (11 atoms): 2,130 s on 8 vCPUs (AMD EPYC).", "CCSD(T) in a triple-zeta basis, and MP2 in that and a quadruple-zeta one, in PySCF (11 atoms): 15,264 s on 32 vCPUs (Intel Xeon).", "CCSD(T) in a triple-zeta basis, and MP2 in that and a quadruple-zeta one, in PySCF, 2 runs (8 to 9 atoms): 4,447 to 6,859 s each on 16 vCPUs (AMD EPYC).", "CCSD(T) in a triple-zeta basis, and MP2 in that and a quadruple-zeta one, in PySCF, 2 runs (2 to 3 atoms): 4 to 5 s each on 4 vCPUs (AMD EPYC)."]}